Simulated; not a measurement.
{"series": "Adsorption of AlHMe2 on α-Al₂O₃(0001)", "what_changes": "how the surface is ended", "about": "These values are gathered from the members' own records, and the series may have further members that aren't given here. A pair of members is compared in the methods that have both. The methods disagree on it if two put it in opposite orders, each by more than any stated margin, and it's otherwise too close to tell if one is within that margin. Signs are counted likewise. A percentage is null where the mean size is within the margin. Agreement between methods doesn't show that they're right.", "quantities": [{"quantity": "adsorption energy, in eV", "methods_and_checks": ["Plane-wave PAW DFT, with one adsorbate in a periodic slab's cell. A learned potential proposed the poses, r²SCAN+rVV10 relaxed the best, and the other functionals took its lowest structure, which they relaxed again on metals and left as it was elsewhere, so another form may be lower in them. Each value is for the lowest structure found in which the adsorbate stays whole, counted from the clean slab and the free adsorbate, and is negative for binding. A member that reacted in every start, or in effect in its lowest structure, is missing. Reactions weren't searched for and no barrier was calculated, so a member with no remark on a lower product may be only metastable too. Members can also differ in their cell, as each one's coverage shows, and unlike surfaces in their slab's thickness and in how fully they're ended."], "members": [{"member": "fluorinated α-Al₂O₃(0001), with 15.3 bridging F per nm²", "note": "0.7 per nm²; no bond to the surface; counted from the monomer, though its vapour can be largely dimers; its class is unchecked against measurements", "r²SCAN+rVV10": -0.39, "rev-vdW-DF2": -0.32, "RPBE-D3": -0.31, "HSE06-D3": -0.46, "ωB97M-V": -0.41}, {"member": "hydroxylated α-Al₂O₃(0001), with 15.3 bridging OH per nm²", "note": "0.7 per nm²; Al bonded to the surface's O at 1.90 Å; counted from the monomer, though its vapour can be largely dimers; its class is unchecked against measurements", "r²SCAN+rVV10": -1.89, "rev-vdW-DF2": -1.68, "RPBE-D3": -1.66, "HSE06-D3": -1.95, "ωB97M-V": -1.84}], "agreement": {"margin": 0.05, "all methods": {"on_each_member's_sign": {"agree": 2, "disagree": 0}, "on_each_pair's_order": {"agree": 1, "disagree": 0}}, "rev-vdW-DF2 against r²SCAN+rVV10": {"on_each_member's_sign": {"agree": 2, "disagree": 0}, "on_each_pair's_order": {"agree": 1, "disagree": 0}, "mean_difference": 0.14, "mean_absolute_difference_as_percent_of_the_mean_size": 12.3, "mean_absolute_difference_in_changes_between_members_as_percent_of_their_mean_size": 9.3}, "RPBE-D3 against r²SCAN+rVV10": {"on_each_member's_sign": {"agree": 2, "disagree": 0}, "on_each_pair's_order": {"agree": 1, "disagree": 0}, "mean_difference": 0.155, "mean_absolute_difference_as_percent_of_the_mean_size": 13.6, "mean_absolute_difference_in_changes_between_members_as_percent_of_their_mean_size": 10.0}, "HSE06-D3 against r²SCAN+rVV10": {"on_each_member's_sign": {"agree": 2, "disagree": 0}, "on_each_pair's_order": {"agree": 1, "disagree": 0}, "mean_difference": -0.065, "mean_absolute_difference_as_percent_of_the_mean_size": 5.7, "mean_absolute_difference_in_changes_between_members_as_percent_of_their_mean_size": 0.7}, "ωB97M-V against r²SCAN+rVV10": {"on_each_member's_sign": {"agree": 2, "disagree": 0}, "on_each_pair's_order": {"agree": 1, "disagree": 0}, "mean_difference": 0.015, "mean_absolute_difference_as_percent_of_the_mean_size": 3.1, "mean_absolute_difference_in_changes_between_members_as_percent_of_their_mean_size": 4.7}}}]}